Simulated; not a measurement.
{"formula": "Na2EuMgSb2", "space_group": "Pmc2_1", "property": "Bader charges", "method": {"name": "r²SCAN+rVV10, with Bader's analysis of the density", "program": "our DFT code", "known_error": "In our tests on over 100 crystals, our DFT code's and VASP's mean charges of an element differed by 0.01 e in the median, and by about 0.3 e at most, in perchlorates, where our DFT code's match a calculation with all the electrons."}, "notes": ["Sites are numbered by element in the order of the structure's list, and are given only where an element's atoms differ by 0.05 e or more.", "A Bader charge is not an oxidation state: in a salt it's usually smaller, and in an alloy it also counts how the atoms share the space.", "Our own script averages the atoms' charges, and gives any maximum of the density on a bond between two like atoms of a non-metal or metalloid to those atoms.", "The values leave out spin–orbit coupling.", "The remaining notes are on the crystal's structure and ground state.", "r²SCAN can make the volume of a compound of divalent Eu 5% too small.", "r²SCAN puts europium's filled 4f states too high, so the real gap may be much wider than r²SCAN's.", "The ground state's two gaps alone don't show whether spin–orbit coupling has inverted the bands.", "r²SCAN+rVV10 can choose the wrong magnetic order, or give one to a crystal that really has none."], "caution": "The crystal's structure or ground state is in some doubt; see the notes after the results.", "values": {"mean_charges_e": {"Na": 0.81, "Eu": 1.26, "Mg": 1.5, "Sb": -2.19}, "charges_of_unlike_sites_e": {"Sb1": -2.23, "Sb2": -2.14}, "mean_basin_volumes_Å3": {"Na": 11.1, "Eu": 23.0, "Mg": 8.1, "Sb": 58.6}}, "structure": {"cell": {"a": 4.769, "b": 9.04, "c": 7.904}, "sites": [["Na", "2a", 0, 0.1628, 0], ["Na", "2b", 0.5, 0.0823, 0.3214], ["Eu", "2a", 0, 0.4453, 0.3578], ["Mg", "2b", 0.5, 0.3126, 0.7016], ["Sb", "2a", 0, 0.1634, 0.6074], ["Sb", "2b", 0.5, 0.3779, 0.0727]], "relaxed_in": "r²SCAN+rVV10", "starting_structure": "a guess, made by putting other elements into another crystal's structure, and relaxing or resizing it with learned potentials"}, "ground_state": {"method": "r²SCAN+rVV10", "program": "our DFT code", "energy_above_hull_meV_per_atom": 0, "magnetic_order": "ferromagnetic", "kind_of_order_is_decided_in_this_method": false}, "notes_on_the_results": {"notes": ["The remaining notes are on the crystal's structure and ground state.", "The magnetic order is undecided, since the lowest states are too close to rank with confidence."]}, "run_times": {"this_property": ["Our DFT code, r²SCAN+rVV10 single point with Bader charges (12 atoms, 128 k-points, spin-polarised): 30 s on 16 vCPUs (AMD EPYC)."]}}